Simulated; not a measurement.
{"material": "Pn-3m SiC₂N₄(100) on Fm-3m SrPo(100)", "family": "junctions of semiconductors and insulators", "design": {"substrate": "SrPo", "film": "SiC2N4", "fit": 1}, "method": "One abrupt interface between two stoichiometric slabs in vacuum, at 0 K, with the film strained to the substrate. Indices are on the axes of each space group's standard setting. Each crystal was relaxed beforehand in r²SCAN+rVV10 in VASP. The learned potential PET-MAD ranked its faces and endings, and with D3 chose the arrangement, and but for magnetic metals and some other magnets set the film's thinning and inner displacements and each slab's far face, which DFT holds as they are. r²SCAN+rVV10 in our DFT code (PAW, 480 eV, dipole correction) relaxed up to 6 Å on each side of the interface, and the same atoms of each slab alone, for up to three pairs of endings. The values are those of the pair with the highest work of separation less the cost of its two cuts, which is the potential's less what the bare slabs gain in DFT. Band edges are those of the unstrained bulk crystals in HSE06, plus any spin–orbit shift from r²SCAN in VASP, lined up by the atoms' potentials in each slab's middle, and followed to the interface along any field there.", "check_against_measurements": {"summary": "The valence offsets were compared with published measurements on 103 pairs, whatever face was measured, and the conduction offsets on 40, many of them derived from measured gaps. They were 0.91 and 0.93 eV off (root mean square). Half of the valence offsets were within 0.38 eV, but 19 missed by over 1 eV, and the worst by 3.9 eV. Sorted afterwards, those with a face that is said to be made neutral by a partly filled plane, or with a warning of a field, did no better than predicting no change, and those with a gap of over 6 eV were about 1.2 eV off. The work and the dipole are unchecked. About a fifth of the library was added after this comparison: most of its magnets, ordered alloys and semimetals, every crystal of over 24 atoms, and those with Pr, Nd or a noble gas.", "properties": {"valence offset": {"bar": "missed, with a mean error in a change of 0.92 eV, against a bar of 0.35 and 1.76 for predicting no change", "least_change_taken_as_resolved": "0.95 eV"}, "conduction offset": {"bar": "missed, with a mean error in a change of 0.70 eV, against a bar of 0.35 and 1.42 for predicting no change", "least_change_taken_as_resolved": "0.95 eV"}}}, "warnings": ["Nothing tests how far the two crystals would react in time, or whether this interface could be grown. Other faces, endings or oxygen contents can give very different values."], "caution": "Some of these results are doubtful; see the notes after them.", "substrate": {"formula": "SrPo", "space_group": "Fm-3m", "lattice_lengths_A": [6.816, 6.816, 6.816], "face": "(100)", "cells_in_the_ending": 1, "outer_planes_before_relaxing": "SrPo, SrPo at 3.4 Å", "on_the_relaxed_bare_face": "each element's outermost atom lies at a depth of 0.0 Å for Po and 0.2 Å for Sr", "hse06_gap_eV": 1.49, "r2scan_rvv10_gap_without_spin_orbit_coupling_eV": 1.92, "spin_orbit_coupling_included": true, "bare_ionisation_energy_eV": 3.97, "bare_electron_affinity_eV": 2.48}, "film": {"formula": "SiC2N4", "space_group": "Pn-3m", "lattice_lengths_A": [6.639, 6.639, 6.639], "face": "(100)", "cells_in_the_ending": 1, "outer_planes_before_relaxing": "N, C at 0.7 Å, N at 1.4 Å, Si at 2.4 Å (the cut goes through a plane of N₂, and leaves it partly filled, with N)", "on_the_relaxed_bare_face": "each element's outermost atom lies at a depth of 0.0 Å for N, 0.1 Å for C and 1.0 Å for Si", "note": "The lattice lengths are the unstrained crystal's, and the bare levels the strained film's.", "hse06_gap_eV": 5.56, "r2scan_rvv10_gap_without_spin_orbit_coupling_eV": 4.79, "spin_orbit_coupling_included": false, "bare_ionisation_energy_eV": 8.78, "bare_electron_affinity_eV": 3.22}, "fit": "1 cell of SiC₂N₄(100) on 2 of SrPo(100), with [001] along [001], in 46.5 Å² and 66 atoms; the film is strained by +2.6% and +2.6% in the plane and −5.8% along its normal", "values": {"valence_offset_eV": -2.22, "conduction_offset_eV": 1.85, "work_of_separation_J_per_m2": 0.63, "shortest_distance_across_A": 2.5, "interface_dipole_eV": 2.59, "alignment": "straddling (type I), with the lower conduction edge in SrPo and the higher valence edge in SrPo"}, "standard_errors": {}, "definitions": {"valence_offset_eV": "The film's valence edge less the substrate's.", "conduction_offset_eV": "The film's conduction edge less the substrate's.", "work_of_separation_J_per_m2": "The energy to part the interface into two relaxed slabs, with the film still strained.", "shortest_distance_across_A": "The shortest distance between an atom of the substrate and one of the film.", "interface_dipole_eV": "How far joining raises the film's levels against the substrate's, from where a common vacuum level puts them."}, "search": ["the learned potential PET-MAD, with D3's dispersion, relaxed 32 placings, and has a work of separation of 0.51 J/m² for this one", "SrPo ends, before relaxing and in one cell of its face, in SrPo, SrPo at 3.4 Å", "SiC₂N₄ ends, before relaxing and in one cell of its face, in N, C at 0.7 Å, N at 1.4 Å, Si at 2.4 Å (the cut goes through a plane of N₂, and leaves it partly filled, with N)"], "other_endings": [], "bonding": "shortest distance across 2.50 Å (N–Sr, the film's atom first); contacts within 1.17 times their covalent radii and 0.7 Å of both atoms' shortest: N–Sr 4.3 per nm² at 2.50–2.59 Å, Si–Po 2.2 per nm² at 2.69 Å, C–Sr 2.2 per nm² at 3.05 Å", "structure": {"cell_A": [[4.819, 4.819, 0.0], [-4.819, 4.819, 0.0], [0.0, 0.0, 50.4]], "symbols": "Sr Po Sr Po Sr Po Sr Po Sr Po Sr Po Sr Po Sr Po Sr Po Sr Po Sr Po Sr Po N C N Si N N C C N N Si N N C C N N Si N N C C N N Si N N C C N N Si N N C C N N Si N C N", "substrate_atoms": 24, "positions_from_the_learned_potential_A": [[2.4, 2.42, 7.1], [-0.01, 4.83, 6.98], [-0.0, 0.01, 10.39], [2.41, 2.41, 10.42], [2.41, 2.41, 13.79], [-0.0, 4.82, 13.79], [0.0, 0.0, 17.2], [-2.41, 7.23, 17.2], [2.39, 2.4, 20.64], [0.0, 9.6, 20.52], [-0.01, 9.52, 23.96], [2.3, 2.38, 23.94], [2.4, 7.24, 7.1], [4.81, 4.83, 6.98], [-0.0, 4.83, 10.39], [2.41, 7.23, 10.42], [2.41, 7.23, 13.79], [4.82, 4.82, 13.79], [0.0, 4.82, 17.2], [2.41, 7.23, 17.2], [-2.36, 2.42, 20.61], [0.02, 4.86, 20.53], [0.05, 4.91, 24.1], [-2.25, 2.43, 23.86], [-2.26, 6.8, 43.42], [1.65, 2.65, 43.13], [0.59, 3.33, 42.76], [0.75, 4.71, 41.93], [-0.45, 5.45, 41.09], [2.17, 5.53, 41.72], [-1.62, 5.54, 40.77], [3.2, 5.79, 41.14], [-2.73, 5.7, 40.36], [-0.61, 1.28, 40.59], [0.66, 1.08, 39.5], [0.81, 2.49, 38.6], [-4.45, 4.52, 38.61], [0.61, 3.51, 37.99], [0.59, 8.32, 37.99], [0.39, 4.53, 37.36], [0.81, 7.31, 37.36], [0.59, 5.92, 36.42], [-0.8, 6.14, 35.47], [1.99, 5.69, 35.48], [-1.82, 5.92, 34.85], [3.0, 5.93, 34.86], [-2.83, 5.69, 34.23], [-0.8, 1.31, 34.24], [0.59, 1.09, 33.29], [0.81, 2.49, 32.35], [-4.45, 4.52, 32.35], [0.61, 3.51, 31.73], [0.59, 8.32, 31.73], [0.39, 4.53, 31.11], [0.81, 7.31, 31.1], [0.58, 5.92, 30.23], [-0.84, 6.08, 29.28], [1.96, 5.8, 29.22], [-1.77, 5.53, 28.76], [3.12, 5.73, 28.96], [-2.67, 4.96, 28.16], [-0.48, 0.91, 28.73], [-4.27, 4.75, 27.89], [-0.02, 8.57, 26.74], [0.13, 7.29, 26.58], [0.18, 6.14, 26.37]], "relaxed_positions_A": [[2.4, 2.42, 7.1], [-0.01, 4.83, 6.98], [-0.0, 0.01, 10.39], [2.41, 2.41, 10.42], [2.41, 2.41, 13.79], [0.0, 4.82, 13.79], [0.0, 0.0, 17.2], [-2.41, 7.23, 17.2], [2.26, 2.28, 20.53], [-0.12, 9.49, 20.61], [-0.31, 9.29, 24.04], [1.75, 2.13, 24.98], [2.4, 7.24, 7.1], [4.81, 4.83, 6.98], [-0.0, 4.83, 10.39], [2.41, 7.23, 10.42], [2.41, 7.23, 13.79], [4.82, 4.82, 13.79], [0.0, 4.82, 17.2], [2.41, 7.23, 17.2], [-2.49, 2.31, 20.62], [-0.11, 4.74, 20.74], [-0.25, 4.88, 24.61], [-2.49, 2.23, 23.87], [-1.53, 6.71, 43.08], [2.38, 2.55, 42.79], [1.32, 3.24, 42.42], [1.48, 4.61, 41.59], [0.28, 5.36, 40.75], [2.9, 5.44, 41.38], [-0.89, 5.45, 40.43], [3.93, 5.7, 40.8], [-2.0, 5.6, 40.02], [0.12, 1.19, 40.25], [1.39, 0.99, 39.16], [1.54, 2.4, 38.26], [-3.72, 4.42, 38.27], [1.34, 3.42, 37.65], [1.32, 8.23, 37.65], [1.12, 4.44, 37.02], [1.54, 7.22, 37.02], [1.32, 5.83, 36.08], [-0.07, 6.05, 35.14], [2.72, 5.6, 35.14], [-1.09, 5.83, 34.52], [3.73, 5.84, 34.52], [-2.1, 5.6, 33.89], [-0.07, 1.22, 33.9], [1.32, 1.0, 32.95], [1.54, 2.4, 32.01], [-3.72, 4.42, 32.01], [1.34, 3.42, 31.39], [1.32, 8.23, 31.39], [1.12, 4.44, 30.77], [1.54, 7.22, 30.76], [1.11, 5.85, 29.87], [-0.49, 6.02, 29.33], [2.27, 5.77, 28.63], [-1.49, 5.71, 28.75], [3.39, 6.05, 28.29], [-2.54, 5.39, 28.23], [-0.31, 1.55, 27.92], [-3.83, 5.55, 27.15], [0.39, 8.94, 26.52], [0.26, 7.68, 26.57], [0.07, 6.52, 26.47]], "largest_force_eV_per_A": 0.054}, "notes_on_the_results": {"known_limit": "SrPo's gap here, which adds spin–orbit shifts from r²SCAN in VASP to HSE06's edges at a set of k-points, is probably wider than HSE06's own. ", "warnings": ["SiC₂N₄'s bare levels, and so the dipole, are those of its partly filled plane, and may be far from a real surface's. So may the line-up, where the crystals hardly bond.", "The joined cell has rearranged, moving an atom of Po in SrPo by 1.2 Å and an atom of N in SiC₂N₄ by 2.6 Å, and another search could end elsewhere.", "Alone, the slab of SiC₂N₄ has rearranged, moving an atom of C by 2.9 Å. Its bare levels are that slab's, and the work is measured against it."]}, "run_times": ["structure search with the learned potential PET-MAD and D3 (66 atoms): 261 s on 16 vCPUs (AMD EPYC).", "r²SCAN+rVV10 potentials and edges of a bulk crystal in our DFT code (2 atoms): 3 s on 16 vCPUs (AMD EPYC).", "HSE06 band edges of a bulk crystal in our DFT code (2 atoms): 10 s on 16 vCPUs (AMD EPYC).", "r²SCAN+rVV10 potentials and edges of a bulk crystal in our DFT code (14 atoms): 5 s on 16 vCPUs (AMD EPYC).", "HSE06 band edges of a bulk crystal in our DFT code (14 atoms): 7 s on 16 vCPUs (AMD EPYC).", "r²SCAN+rVV10 relaxation of a slab in our DFT code, 2 runs (24 to 66 atoms): 74 to 1,869 s each on 16 vCPUs (AMD EPYC).", "r²SCAN+rVV10 single point of a slab in our DFT code, 2 runs (24 to 66 atoms): 60 to 204 s each on 16 vCPUs (AMD EPYC).", "r²SCAN+rVV10 relaxation of a slab in our DFT code (42 atoms): 95 s on 16 vCPUs (Intel Xeon).", "r²SCAN+rVV10 single point of a slab in our DFT code (42 atoms): 23 s on 16 vCPUs (AMD EPYC)."]}